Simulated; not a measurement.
{"material": "Fm-3m K₂PtCl₆(111) on P-3m1 MgAl₂C₂(0001)", "family": "junctions of semiconductors and insulators", "design": {"substrate": "MgAl2C2", "film": "K2PtCl6", "fit": 1}, "method": "One abrupt interface between two stoichiometric slabs in vacuum, at 0 K, with the film strained to the substrate. Indices are on the axes of each space group's standard setting. Each crystal was relaxed beforehand in r²SCAN+rVV10 in VASP. The learned potential PET-MAD ranked its faces and endings, and with D3 chose the arrangement, and but for magnetic metals and some other magnets set the film's thinning and inner displacements and each slab's far face, which DFT holds as they are. r²SCAN+rVV10 in our DFT code (PAW, 480 eV, dipole correction) relaxed up to 6 Å on each side of the interface, and the same atoms of each slab alone, for up to three pairs of endings. The values are those of the pair with the highest work of separation less the cost of its two cuts, which is the potential's less what the bare slabs gain in DFT. Band edges are those of the unstrained bulk crystals in HSE06, plus any spin–orbit shift from r²SCAN in VASP, lined up by the atoms' potentials in each slab's middle, and followed to the interface along any field there.", "check_against_measurements": {"summary": "The valence offsets were compared with published measurements on 103 pairs, whatever face was measured, and the conduction offsets on 40, many of them derived from measured gaps. They were 0.91 and 0.93 eV off (root mean square). Half of the valence offsets were within 0.38 eV, but 19 missed by over 1 eV, and the worst by 3.9 eV. Sorted afterwards, those with a face that is said to be made neutral by a partly filled plane, or with a warning of a field, did no better than predicting no change, and those with a gap of over 6 eV were about 1.2 eV off. The work and the dipole are unchecked. About a fifth of the library was added after this comparison: most of its magnets, ordered alloys and semimetals, every crystal of over 24 atoms, and those with Pr, Nd or a noble gas.", "properties": {"valence offset": {"bar": "missed, with a mean error in a change of 0.92 eV, against a bar of 0.35 and 1.76 for predicting no change", "least_change_taken_as_resolved": "0.95 eV"}, "conduction offset": {"bar": "missed, with a mean error in a change of 0.70 eV, against a bar of 0.35 and 1.42 for predicting no change", "least_change_taken_as_resolved": "0.95 eV"}}}, "known_limit": "Our DFT code often warns that a k-mesh, which is shifted off Γ, lacks the crystal's symmetry. For 107 bulk crystals with that warning, the HSE06 gaps were within 0.1 eV of VASP's. Its effect on the slabs is untested.", "warnings": ["Nothing tests how far the two crystals would react in time, or whether this interface could be grown. Other faces, endings or oxygen contents can give very different values."], "caution": "Some of these results are doubtful; see the notes after them.", "substrate": {"formula": "MgAl2C2", "space_group": "P-3m1", "lattice_lengths_A": [3.366, 3.366, 5.76], "face": "(0001)", "cells_in_the_ending": 1, "outer_planes_before_relaxing": "Al, C at 0.5 Å, Mg at 2.0 Å", "on_the_relaxed_bare_face": "each element's outermost atom lies at a depth of 0.0 Å for Al, 0.4 Å for C and 2.0 Å for Mg", "hse06_gap_eV": 2.53, "r2scan_rvv10_gap_without_spin_orbit_coupling_eV": 2.13, "spin_orbit_coupling_included": false, "bare_ionisation_energy_eV": 4.27, "bare_electron_affinity_eV": 1.75}, "film": {"formula": "K2PtCl6", "space_group": "Fm-3m", "lattice_lengths_A": [9.662, 9.662, 9.662], "face": "(111)", "cells_in_the_ending": 1, "outer_planes_before_relaxing": "KCl₃, Pt at 1.4 Å, KCl₃ at 2.8 Å", "on_the_relaxed_bare_face": "each element's outermost atom lies at a depth of 0.0 Å for Cl, 0.2 Å for K and 1.3 Å for Pt", "note": "The lattice lengths are the unstrained crystal's, and the bare levels the strained film's.", "hse06_gap_eV": 2.92, "r2scan_rvv10_gap_without_spin_orbit_coupling_eV": 1.95, "spin_orbit_coupling_included": true, "bare_ionisation_energy_eV": 7.48, "bare_electron_affinity_eV": 4.55}, "fit": "1 cell of K₂PtCl₆(111) on 4 of MgAl₂C₂(0001), with [01-1] along [11-20], in 39.3 Å² and 116 atoms; the film is strained by −1.5% and −1.5% in the plane and +1.1% along its normal", "values": {"valence_offset_eV": -2.03, "conduction_offset_eV": -1.63, "work_of_separation_J_per_m2": 0.68, "shortest_distance_across_A": 2.41, "interface_dipole_eV": 1.17, "alignment": "staggered (type II), with the lower conduction edge in K₂PtCl₆ and the higher valence edge in MgAl₂C₂"}, "standard_errors": {"valence_offset_eV": 0.2, "conduction_offset_eV": 0.2, "interface_dipole_eV": 0.2}, "definitions": {"valence_offset_eV": "The film's valence edge less the substrate's.", "conduction_offset_eV": "The film's conduction edge less the substrate's.", "work_of_separation_J_per_m2": "The energy to part the interface into two relaxed slabs, with the film still strained.", "shortest_distance_across_A": "The shortest distance between an atom of the substrate and one of the film.", "interface_dipole_eV": "How far joining raises the film's levels against the substrate's, from where a common vacuum level puts them.", "standard_errors": "Rough allowances for tied endings, a field in a slab, charge in r²SCAN's bands or a semimetal's gap on the k-mesh. They aren't statistical, and leave out the method's own error."}, "search": ["the learned potential PET-MAD, with D3's dispersion, relaxed 32 placings, and has a work of separation of 1.07 J/m² for this one", "MgAl₂C₂ ends, before relaxing and in one cell of its face, in Al, C at 0.5 Å, Mg at 2.0 Å", "K₂PtCl₆ ends, before relaxing and in one cell of its face, in KCl₃, Pt at 1.4 Å, KCl₃ at 2.8 Å"], "other_endings": [], "bonding": "shortest distance across 2.41 Å (Cl–Al, the film's atom first); contacts within 1.17 times their covalent radii and 0.7 Å of both atoms' shortest: Cl–Al 7.6 per nm² at 2.41–2.43 Å, K–Al 2.5 per nm² at 3.24 Å", "structure": {"cell_A": [[6.732, 0.0, 0.0], [-3.366, 5.83, 0.0], [0.0, 0.0, 57.6]], "symbols": "Al C Mg C Al Al C Mg C Al Al C Mg C Al Al C Mg C Al Al C Mg C Al Al C Mg C Al Al C Mg C Al Al C Mg C Al Al C Mg C Al Al C Mg C Al Al C Mg C Al Al C Mg C Al Al C Mg C Al Al C Mg C Al Al C Mg C Al Al C Mg C Al K Cl Cl Cl Pt Cl Cl Cl K K Cl Cl Cl Pt Cl Cl Cl K K Cl Cl Cl Pt Cl Cl Cl K K Cl Cl Cl Pt Cl Cl Cl K", "substrate_atoms": 80, "positions_from_the_learned_potential_A": [[1.68, 0.98, 6.95], [-0.0, 1.95, 7.38], [0.0, 0.0, 8.96], [1.68, 0.97, 10.52], [-0.0, 1.94, 10.98], [1.68, 0.97, 12.71], [0.0, 1.94, 13.18], [0.0, 0.0, 14.73], [1.68, 0.97, 16.28], [0.0, 1.94, 16.75], [1.68, 0.97, 18.47], [0.0, 1.94, 18.94], [0.0, 0.0, 20.49], [1.68, 0.97, 22.04], [0.0, 1.94, 22.51], [1.68, 0.97, 24.24], [0.0, 1.94, 24.67], [0.07, 0.04, 26.3], [1.69, 0.97, 27.75], [0.02, 1.93, 28.38], [-0.0, 3.89, 6.95], [-1.68, 4.86, 7.38], [-1.68, 2.92, 8.96], [0.0, 3.89, 10.52], [-1.68, 4.86, 10.98], [0.0, 3.89, 12.71], [-1.68, 4.86, 13.18], [5.05, 2.92, 14.73], [0.0, 3.89, 16.28], [-1.68, 4.86, 16.75], [0.0, 3.89, 18.47], [-1.68, 4.86, 18.94], [5.05, 2.92, 20.49], [0.0, 3.89, 22.04], [-1.68, 4.86, 22.51], [0.0, 3.89, 24.27], [-1.68, 4.86, 24.67], [-1.68, 2.91, 26.37], [-0.01, 3.88, 27.79], [-1.68, 4.88, 28.38], [5.05, 0.98, 6.95], [3.37, 1.95, 7.38], [3.37, 0.0, 8.96], [5.05, 0.97, 10.52], [3.37, 1.94, 10.98], [5.05, 0.97, 12.71], [3.37, 1.94, 13.18], [3.37, -0.0, 14.73], [5.05, 0.97, 16.28], [3.37, 1.94, 16.75], [5.05, 0.97, 18.47], [3.37, 1.94, 18.94], [3.37, -0.0, 20.49], [5.05, 0.97, 22.04], [3.37, 1.94, 22.51], [5.05, 0.97, 24.27], [3.36, 1.94, 24.67], [3.3, 0.04, 26.3], [5.05, 0.98, 27.79], [3.35, 1.93, 28.38], [3.37, 3.89, 6.95], [1.68, 4.86, 7.38], [1.68, 2.92, 8.96], [3.37, 3.89, 10.52], [1.68, 4.86, 10.98], [3.37, 3.89, 12.71], [1.68, 4.86, 13.18], [1.68, 2.92, 14.73], [3.37, 3.89, 16.28], [1.68, 4.86, 16.75], [3.37, 3.89, 18.47], [1.68, 4.86, 18.94], [1.68, 2.92, 20.49], [3.37, 3.89, 22.04], [1.68, 4.86, 22.51], [3.37, 3.89, 24.27], [1.68, 4.86, 24.67], [1.68, 2.84, 26.3], [3.38, 3.88, 27.79], [1.69, 4.86, 28.11], [-1.67, 2.94, 50.47], [1.72, 2.9, 50.65], [0.04, 0.06, 50.65], [3.33, 0.02, 50.65], [1.7, 1.0, 49.31], [-1.7, 4.94, 47.93], [3.34, 1.91, 47.93], [0.08, 1.96, 47.93], [1.7, 4.88, 47.84], [1.69, 0.99, 45.05], [5.09, 0.94, 44.98], [0.04, 3.96, 44.98], [3.32, 3.9, 44.98], [1.69, 4.88, 43.63], [1.66, 2.99, 42.28], [3.35, 5.8, 42.28], [3.43, 0.02, 42.28], [-1.67, 2.94, 42.22], [1.69, 4.88, 39.41], [-1.64, 4.83, 39.35], [3.41, 2.02, 39.35], [-0.05, 1.96, 39.34], [-1.67, 2.94, 38.0], [5.03, 1.04, 36.64], [-0.02, 3.86, 36.64], [3.43, 3.91, 36.65], [1.69, 0.99, 36.58], [-1.67, 2.93, 34.09], [1.7, 2.86, 33.6], [0.07, 0.06, 33.6], [3.31, 0.03, 33.61], [1.69, 0.98, 32.18], [-1.68, 4.85, 30.75], [3.39, 1.96, 30.75], [-0.01, 1.97, 30.75], [1.69, 4.88, 31.36]], "relaxed_positions_A": [[1.68, 0.98, 6.95], [-0.0, 1.95, 7.38], [0.0, 0.0, 8.96], [1.68, 0.97, 10.52], [-0.0, 1.94, 10.98], [1.68, 0.97, 12.71], [0.0, 1.94, 13.18], [0.0, 0.0, 14.73], [1.68, 0.97, 16.28], [0.0, 1.94, 16.75], [1.68, 0.97, 18.47], [0.0, 1.94, 18.94], [0.0, 0.0, 20.49], [1.68, 0.97, 22.04], [0.0, 1.94, 22.51], [1.68, 0.97, 24.23], [0.0, 1.94, 24.68], [0.07, 0.04, 26.29], [1.68, 0.97, 27.77], [0.02, 1.93, 28.4], [-0.0, 3.89, 6.95], [-1.68, 4.86, 7.38], [-1.68, 2.92, 8.96], [0.0, 3.89, 10.52], [-1.68, 4.86, 10.98], [0.0, 3.89, 12.71], [-1.68, 4.86, 13.18], [5.05, 2.92, 14.73], [0.0, 3.89, 16.28], [-1.68, 4.86, 16.75], [0.0, 3.89, 18.47], [-1.68, 4.86, 18.94], [5.05, 2.92, 20.49], [0.0, 3.89, 22.04], [-1.68, 4.86, 22.51], [0.0, 3.89, 24.27], [-1.68, 4.86, 24.68], [-1.68, 2.92, 26.36], [-0.01, 3.88, 27.8], [-1.68, 4.88, 28.39], [5.05, 0.98, 6.95], [3.37, 1.95, 7.38], [3.37, 0.0, 8.96], [5.05, 0.97, 10.52], [3.37, 1.94, 10.98], [5.05, 0.97, 12.71], [3.37, 1.94, 13.18], [3.37, 0.0, 14.73], [5.05, 0.97, 16.28], [3.37, 1.94, 16.75], [5.05, 0.97, 18.47], [3.37, 1.94, 18.94], [3.37, 0.0, 20.49], [5.05, 0.97, 22.04], [3.37, 1.94, 22.51], [5.05, 0.97, 24.27], [3.36, 1.94, 24.68], [3.3, 0.04, 26.29], [5.05, 0.98, 27.81], [3.35, 1.93, 28.39], [3.37, 3.89, 6.95], [1.68, 4.86, 7.38], [1.68, 2.92, 8.96], [3.37, 3.89, 10.52], [1.68, 4.86, 10.98], [3.37, 3.89, 12.71], [1.68, 4.86, 13.18], [1.68, 2.92, 14.73], [3.37, 3.89, 16.28], [1.68, 4.86, 16.75], [3.37, 3.89, 18.47], [1.68, 4.86, 18.94], [1.68, 2.92, 20.49], [3.37, 3.89, 22.04], [1.68, 4.86, 22.51], [3.36, 3.89, 24.27], [1.68, 4.86, 24.67], [1.68, 2.84, 26.29], [3.38, 3.88, 27.81], [1.69, 4.86, 28.13], [-1.66, 2.92, 50.42], [1.73, 2.88, 50.61], [0.05, 0.05, 50.61], [3.34, 0.01, 50.61], [1.7, 0.98, 49.27], [-1.69, 4.93, 47.89], [3.34, 1.89, 47.88], [0.09, 1.95, 47.89], [1.7, 4.86, 47.8], [1.7, 0.98, 45.0], [5.1, 0.93, 44.94], [0.05, 3.94, 44.94], [3.32, 3.89, 44.93], [1.7, 4.87, 43.59], [1.67, 2.97, 42.24], [3.35, 5.79, 42.24], [3.44, 0.01, 42.24], [-1.67, 2.92, 42.17], [1.7, 4.86, 39.37], [-1.63, 4.82, 39.3], [3.41, 2.0, 39.3], [-0.04, 1.94, 39.3], [-1.67, 2.92, 37.95], [5.04, 1.03, 36.6], [-0.01, 3.84, 36.6], [3.44, 3.9, 36.6], [1.7, 0.98, 36.53], [-1.67, 2.92, 33.95], [1.71, 2.86, 33.64], [0.06, 0.04, 33.65], [3.34, 0.02, 33.66], [1.7, 0.98, 32.22], [-1.68, 4.84, 30.82], [3.4, 1.95, 30.82], [-0.01, 1.97, 30.81], [1.69, 4.87, 31.38]], "largest_force_eV_per_A": 0.016}, "notes_on_the_results": {"warnings": ["In r²SCAN's narrower gaps the two crystals' bands overlap, so charge that passes between them may make the offsets too small."]}, "run_times": ["structure search with the learned potential PET-MAD and D3 (116 atoms): 250 s on 16 vCPUs (AMD EPYC).", "r²SCAN+rVV10 potentials and edges of a bulk crystal in our DFT code, 2 runs (5 to 9 atoms): 4 to 11 s each on 16 vCPUs (AMD EPYC).", "HSE06 band edges of a bulk crystal in our DFT code, 2 runs (5 to 9 atoms): 6 to 14 s each on 16 vCPUs (AMD EPYC).", "r²SCAN+rVV10 relaxation of a slab in our DFT code, 3 runs (36 to 116 atoms): 73 to 656 s each on 16 vCPUs (AMD EPYC, Intel Xeon).", "r²SCAN+rVV10 single point of a slab in our DFT code, 3 runs (36 to 116 atoms): 32 to 196 s each on 16 vCPUs (AMD EPYC, Intel Xeon)."]}